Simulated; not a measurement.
{"property": "energy of slip along a plane", "host": "V", "host_structure": "bcc", "slip": "slip by 1/2[1 -1 1] on (1 1 0)", "condition": "+3% of normal strain", "series": ["The slip by 1/2[1 -1 1] on (1 1 0) in bcc V, by normal strain"], "definition": "It's the generalised stacking-fault energy: the excess over the perfect crystal, for each unit of area, as the crystal above a plane slips on that below. Its highest value is the unstable fault energy, and isn't a dislocation's Peierls barrier. On the straight path the atoms and the cell relax only along the normal. Its second half mirrors its first. No atom relaxes along the vector, and the plane keeps its smallest cell, so a lower route may exist. The strain lies along the normal, with the plane's lattice held. Every functional's energy is at r²SCAN's constant normal stress, and counts the work done against that, which is most of the strain's effect, so their agreement on it says little.", "method": "r²SCAN, with plane waves and PAW, in a leaning periodic cell of 10 atoms with no vacuum, and one slip plane in its 22 Å. The learned potential PET-MAD mapped 99 shifts, up to 0.9 Å to either side of the straight path, in the unstrained neutral crystal. It found no route over 4% lower, and r²SCAN's top fell by under 2% when it was shaken and freed sideways. The plane waves faded out smoothly about a cutoff of 390 eV, with Gaussian smearing of 0.2 eV, and energies are taken to zero width. It was relaxed on 18×18×2 (generalised) k-points, and its energy is on 33×33×4 (generalised). The DFT code's search for lower electronic states ran on each final structure, and included magnetic ones. PBEsol, RPBE and LDA repeated the highest points as single points on r²SCAN's structures, at 360, 360 and 360 eV. The structures were scaled by 0.992 for PBEsol, 1.013 for RPBE and 0.981 for LDA, which brings the pure host to that functional's own volume. There is no spin–orbit coupling, and no vibration or temperature. Neighbours are listed out to 3.15 Å, or to 1.22 times the nearest one's distance if that is more.", "known_errors": "The energy of slip hasn't been checked against measurements. Cells half as long again moved six curves' tops by 0.3% on average. A search on a wider grid, with about four times the points, found no lower unbroken path for any of 20 curves drawn at random. The effect of strain or of carriers hasn't been checked against measurements.", "geometry_r2SCAN": {"vector_in_the_printed_cells_ang": [0.861, -2.436, 0.0], "its_length_ang": 2.583, "gap_between_the_atomic_planes_ang": 2.173}, "straight_path": {"highest_energy_mJ_per_m2": {"r2SCAN": 630, "PBEsol": 670, "RPBE": 588, "LDA": 683}, "agreement": "The methods agree on the sign. They span 95, or 15% of their mean size.", "its_share_of_the_vector": 0.5, "steepest_slope_r2SCAN_GPa": 7.47, "curve_r2SCAN": {"share_of_the_vector": [0.1, 0.2, 0.3, 0.4, 0.5], "energy_mJ_per_m2": [88.1, 259, 444, 582, 630], "restoring_stress_GPa": [6.04, 7.47, 6.58, 3.64, 0.0], "expansion_along_the_normal_ang": [0.01, 0.04, 0.08, 0.11, 0.13], "shortest_distance_across_the_plane_ang": ["V–V 2.59", "V–V 2.57", "V–V 2.59", "V–V 2.61", "V–V 2.65"]}, "at_the_highest_point_r2SCAN": {"on_the_coarser_mesh_mJ_per_m2": 624, "nearest_inequivalent_atoms": [{"element": "V", "height_ang": -5.49, "neighbours_ang": "4 V at 2.583, 2 V at 2.616, 2 V at 2.639, 2 V at 2.983, 2 V at 3.011, 2 V at 3.032", "bader_charge_e": 0.01}, {"element": "V", "height_ang": -3.34, "neighbours_ang": "4 V at 2.583, 2 V at 2.616, 2 V at 2.645, 2 V at 2.983, 2 V at 3.011, 2 V at 3.037", "bader_charge_e": 0.03}, {"element": "V", "height_ang": -1.16, "neighbours_ang": "4 V at 2.583, 4 V at 2.646, 2 V at 2.983, 2 V at 3.037", "bader_charge_e": -0.04}], "cell_ang": [[2.583, 0.0, 0.0], [-0.861, 2.436, 0.0], [0.431, -1.218, 21.854]], "atoms_ang": ["V 0.861 1.218 1.023", "V 0.000 0.000 3.197", "V 0.861 1.218 5.374", "V 0.000 0.000 7.523", "V 0.861 1.218 9.708", "V -0.431 1.218 12.018", "V 1.292 0.000 14.203", "V -0.431 1.218 16.352", "V 1.292 0.000 18.529", "V -0.431 1.218 20.703"]}}, "perfect_crystal_r2SCAN": {"space_group": "Im-3m (229)", "unstrained_cell_to_which_the_indices_refer": {"a_ang": 2.983, "b_ang": 2.983, "c_ang": 2.983, "alpha": 90.0, "beta": 90.0, "gamma": 90.0}, "bulk_modulus_at_fixed_shape_and_sites_GPa": 193, "stress_xx_yy_zz_GPa_tension_positive": [5.0, 4.6, 6.5], "atoms": [{"element": "V", "neighbours_ang": "4 V at 2.583, 4 V at 2.635, 2 V at 2.983, 4 V at 3.028", "bader_charge_e": 0.0}]}, "run_times": ["r²SCAN relaxation of the perfect crystal, in the DFT code (1 atoms): 14 s on 8 vCPUs (AMD EPYC).", "a search of paths of slip on the learned potential PET-MAD (6 atoms): 30 s on 16 vCPUs (AMD EPYC).", "r²SCAN single points of the perfect crystal, in the DFT code (10 atoms): 831 s on 8 vCPUs (Intel Xeon).", "r²SCAN relaxations and single points along a slip, in the DFT code, 2 runs (10 atoms): 2,375 to 9,876 s each on 16 vCPUs (Intel Xeon 6975P-C).", "PBEsol search for the perfect crystal's volume, in the DFT code (1 atoms): 6 s on 8 vCPUs (AMD EPYC).", "PBEsol single points on r²SCAN's structures, in the DFT code (10 atoms): 157 s on 16 vCPUs (Intel Xeon 6975P-C).", "RPBE search for the perfect crystal's volume, in the DFT code (1 atoms): 12 s on 8 vCPUs (Intel Xeon).", "RPBE single points on r²SCAN's structures, in the DFT code (10 atoms): 248 s on 16 vCPUs (Intel Xeon Platinum 8375C).", "LDA search for the perfect crystal's volume, in the DFT code (1 atoms): 6 s on 8 vCPUs (AMD EPYC).", "LDA single points on r²SCAN's structures, in the DFT code (10 atoms): 236 s on 16 vCPUs (Intel Xeon Platinum 8259CL)."]}